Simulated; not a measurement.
{"material": "R-3m SrSn₂As₂(0001) on R-3m BaGeF₆(11-20)", "family": "metals on semiconductors and insulators", "design": {"substrate": "BaGeF6", "film": "SrSn2As2", "fit": 1}, "method": "One abrupt interface between two stoichiometric slabs in vacuum, at 0 K, with the film strained to the substrate. Indices are on the axes of each space group's standard setting. Each crystal was relaxed beforehand in r²SCAN+rVV10 in VASP. The learned potential PET-MAD ranked its faces and endings, and with D3 chose the arrangement, and but for magnetic metals and some other magnets set the film's thinning and inner displacements and each slab's far face, which DFT holds as they are. r²SCAN+rVV10 in our DFT code (PAW, 480 eV, dipole correction) relaxed up to 6 Å on each side of the interface, and the same atoms of each slab alone, for up to three pairs of endings. The values are those of the pair with the highest work of separation less the cost of its two cuts, which is the potential's less what the bare slabs gain in DFT. Band edges are those of the unstrained bulk crystals in HSE06, plus any spin–orbit shift from r²SCAN in VASP, lined up by the atoms' potentials in each slab's middle, and followed to the interface along any field there.", "check_against_measurements": {"summary": "The barriers were compared with published measurements on 249 pairs, whatever face was measured and with a pair's two barriers related by its measured gap, and were 0.45 eV off for electrons and 0.53 for holes (root mean square), with the largest misses on wide gaps. Their differences between two substrates under one metal beat predicting none, though for electrons only narrowly without the gaps of over 5 eV, but those between two metals on one substrate didn't: they were 0.44 eV off against 0.38, though 70% of those measured at 0.2 eV or more had the right sign. The works were compared with those of 62 pairs, mostly from liquid drops on ceramics or glass and then raised by 28% (the median by which the solid metals' calculated surface energies exceed their liquids' measured surface tensions), and were 0.76 J/m² too high on average, most of all on nitrides, SiC and diamond, and their differences were worse than predicting none (1.04 against 0.54 J/m²). The dipole is unchecked. Where two metals' barriers were calculated to differ by 0.65 eV or more, the measured difference was typically a third of that, so a ranking of metals is the calculation's, and may not hold in real contacts. The 25 electron barriers that were calculated at 0.6 eV or less, with 1.5 eV or more for holes, were 0.5 eV too low on average. About a fifth of the library was added after this comparison: most of its magnets, ordered alloys and semimetals, every crystal of over 24 atoms, and those with Pr, Nd or a noble gas. Eleven electron barriers with those metals, seven of them Cr's, were then 0.77 eV off, or 0.43 without Cr on BN, which was 2.2 eV too low. Three more were stopped unfinished.", "properties": {"electron barrier": {"bar": "missed, with an error in a change of substrate of 0.63 eV, against a bar of 0.40 and 1.31 for predicting no change", "least_change_taken_as_resolved": "0.65 eV"}, "hole barrier": {"bar": "missed, with an error in a change of substrate of 0.80 eV, against a bar of 0.40 and 1.71 for predicting no change", "least_change_taken_as_resolved": "0.8 eV"}}, "failed": {"a barrier's change between two metals on one substrate": "an error of 0.44 eV, against a bar of 0.40 and 0.38 for predicting no change", "work of separation": "an error in a change of 1.04 J/m², against a bar of 0.45 and 0.54 for predicting no change"}}, "known_limit": "Against measurements of liquid metals on crystals with a gap, this method's works of separation did worse than predicting no change. They are those of ideal, clean faces, and can be many times the measured ones, above all on diamond, SiC and nitrides.", "warnings": ["Nothing tests how far the two crystals would react in time, or whether this interface could be grown. Other faces, endings or oxygen contents can give very different values."], "caution": "Some of these results are doubtful; see the notes after them.", "substrate": {"formula": "BaGeF6", "space_group": "R-3m", "lattice_lengths_A": [7.271, 7.271, 7.058], "face": "(11-20)", "cells_in_the_ending": 1, "outer_planes_before_relaxing": "F₂, BaGeF₂ at 1.3 Å, F₂ at 2.5 Å", "on_the_relaxed_bare_face": "each element's outermost atom lies at a depth of 0.0 Å for F, 1.2 Å for Ge and 1.4 Å for Ba", "hse06_gap_eV": 8.56, "r2scan_rvv10_gap_without_spin_orbit_coupling_eV": 7.0, "spin_orbit_coupling_included": true, "bare_ionisation_energy_eV": 10.69, "bare_electron_affinity_eV": 2.14}, "film": {"formula": "SrSn2As2", "space_group": "R-3m", "lattice_lengths_A": [4.23, 4.23, 26.685], "face": "(0001)", "cells_in_the_ending": 1, "outer_planes_before_relaxing": "Sn, As at 1.4 Å", "on_the_relaxed_bare_face": "each element's outermost atom lies at a depth of 0.0 Å for Sn, 1.4 Å for As and 3.4 Å for Sr", "note": "The lattice lengths are the unstrained crystal's, and the bare levels the strained film's.", "bare_work_function_eV": 3.73}, "fit": "6 cells of SrSn₂As₂(0001) on 3 of BaGeF₆(11-20), with [10-10] along [0001], in 88.9 Å² and 180 atoms; the film is strained by −0.8% and −3.7% in the plane and +2.6% along its normal", "values": {"electron_barrier_eV": 1.55, "hole_barrier_eV": 7.01, "work_of_separation_J_per_m2": 0.2, "shortest_distance_across_A": 3.0, "interface_dipole_eV": 0.04}, "standard_errors": {"electron_barrier_eV": 0.17, "hole_barrier_eV": 0.17, "interface_dipole_eV": 0.17}, "definitions": {"electron_barrier_eV": "The substrate's conduction edge less the Fermi level.", "hole_barrier_eV": "The Fermi level less the substrate's valence edge.", "work_of_separation_J_per_m2": "The energy to part the interface into two relaxed slabs, with the film still strained.", "shortest_distance_across_A": "The shortest distance between an atom of the substrate and one of the film.", "interface_dipole_eV": "How far joining raises the film's levels against the substrate's, from where a common vacuum level puts them.", "standard_errors": "Rough allowances for tied endings, a field in a slab, charge in r²SCAN's bands or a semimetal's gap on the k-mesh. They aren't statistical, and leave out the method's own error."}, "search": ["the learned potential PET-MAD, with D3's dispersion, relaxed 32 placings, and has a work of separation of 0.35 J/m² for this one", "BaGeF₆ ends, before relaxing and in one cell of its face, in F₂, BaGeF₂ at 1.3 Å, F₂ at 2.5 Å", "SrSn₂As₂ ends, before relaxing and in one cell of its face, in Sn, As at 1.4 Å"], "other_endings": [], "bonding": "shortest distance across 3.00 Å (Sn–F, the film's atom first); contacts within 1.17 times their covalent radii and 0.7 Å of both atoms' shortest: none", "structure": {"cell_A": [[3.451, 6.157, 0.0], [-10.986, 6.157, 0.0], [0.0, 0.0, 50.4]], "symbols": "F F Ba Ge F F F F F F Ba Ge F F F F F F Ba Ge F F F F F F Ba Ge F F F F F F Ba Ge F F F F F F Ba Ge F F F F F F Ba Ge F F F F F F Ba Ge F F F F F F Ba Ge F F F F F F Ba Ge F F F F F F Ba Ge F F F F F F Ba Ge F F F F F F Ba Ge F F F F F F Ba Ge F F F F F F Ba Ge F F F F Sn As Sr As Sn Sn As Sr As Sn Sn As Sr As Sn Sn As Sr As Sn Sn As Sr As Sn Sn As Sr As Sn Sn As Sr As Sn Sn As Sr As Sn Sn As Sr As Sn Sn As Sr As Sn Sn As Sr As Sn Sn As Sr As Sn", "substrate_atoms": 120, "positions_from_the_learned_potential_A": [[-3.33, 9.94, 7.28], [-5.57, 8.53, 7.29], [-1.36, 6.15, 8.64], [-4.45, 9.23, 8.47], [-3.62, 7.61, 8.5], [-5.27, 10.86, 8.5], [-5.56, 8.62, 9.78], [-3.34, 9.85, 9.78], [-2.62, 6.74, 10.98], [-9.73, 5.57, 10.99], [-2.04, 9.23, 12.18], [-3.77, 6.16, 12.25], [-7.85, 4.51, 12.23], [-4.5, 7.8, 12.23], [-9.74, 5.57, 13.49], [-2.61, 6.74, 13.49], [-3.29, 9.82, 14.61], [-5.61, 8.65, 14.61], [-1.36, 6.16, 15.87], [-4.45, 9.24, 15.87], [-3.71, 7.59, 15.87], [-5.18, 10.88, 15.87], [-5.61, 8.65, 17.12], [-3.29, 9.82, 17.12], [-2.61, 6.74, 18.25], [-9.74, 5.57, 18.25], [-2.04, 9.23, 19.46], [-3.76, 6.15, 19.48], [-7.85, 4.52, 19.5], [-4.5, 7.79, 19.54], [-9.72, 5.56, 20.76], [-2.6, 6.74, 20.75], [-3.38, 9.89, 21.86], [-5.61, 8.66, 21.98], [-6.14, 6.19, 22.99], [-4.43, 9.28, 23.2], [-3.61, 7.66, 23.2], [-5.27, 10.89, 23.25], [-5.46, 8.62, 24.5], [-6.69, 3.86, 24.33], [-8.14, 9.94, 7.28], [0.61, 2.37, 7.29], [-6.17, 6.15, 8.64], [-9.26, 9.23, 8.47], [-8.43, 7.61, 8.5], [0.9, 4.7, 8.5], [0.62, 2.46, 9.78], [-8.15, 9.85, 9.78], [-7.43, 6.74, 10.98], [-0.1, 5.57, 10.99], [-6.85, 9.23, 12.18], [-8.58, 6.16, 12.25], [1.78, 4.51, 12.23], [-9.31, 7.8, 12.23], [-0.11, 5.57, 13.49], [-7.42, 6.74, 13.49], [-8.1, 9.82, 14.61], [0.57, 2.49, 14.61], [-6.17, 6.16, 15.87], [1.73, 3.08, 15.87], [-8.52, 7.59, 15.87], [0.99, 4.73, 15.87], [0.57, 2.49, 17.12], [-8.1, 9.82, 17.12], [-7.42, 6.74, 18.25], [-0.11, 5.57, 18.25], [-6.85, 9.24, 19.46], [-8.58, 6.15, 19.48], [1.79, 4.52, 19.53], [-9.31, 7.79, 19.53], [-0.09, 5.54, 20.77], [-7.43, 6.75, 20.75], [-8.17, 9.84, 22.06], [0.61, 2.43, 22.01], [3.42, 6.12, 23.04], [-9.28, 9.18, 23.32], [-8.42, 7.58, 23.29], [0.85, 4.63, 23.38], [0.59, 2.24, 24.5], [-8.2, 9.84, 24.59], [-1.97, 3.78, 7.28], [-4.21, 2.37, 7.29], [-7.53, 12.31, 8.64], [-3.09, 3.07, 8.47], [-2.26, 1.45, 8.5], [-3.91, 4.7, 8.5], [-4.19, 2.46, 9.78], [-1.97, 3.69, 9.78], [2.2, 6.74, 10.98], [-4.92, 5.57, 10.99], [-0.68, 3.08, 12.18], [1.05, 6.16, 12.25], [-3.04, 4.51, 12.23], [0.32, 7.8, 12.23], [-4.93, 5.57, 13.49], [2.2, 6.74, 13.49], [-1.93, 3.67, 14.61], [-4.25, 2.49, 14.61], [-0.0, 0.0, 15.87], [-3.09, 3.08, 15.87], [-2.35, 1.43, 15.87], [-3.82, 4.73, 15.87], [-4.25, 2.49, 17.12], [-1.93, 3.67, 17.12], [2.2, 6.74, 18.25], [-4.93, 5.57, 18.25], [-0.68, 3.07, 19.48], [1.05, 6.15, 19.49], [-3.02, 4.51, 19.52], [0.3, 7.79, 19.54], [-4.89, 5.54, 20.76], [2.18, 6.76, 20.76], [-1.96, 3.67, 22.06], [-4.22, 2.5, 22.04], [-1.36, 6.16, 23.03], [-3.1, 3.08, 23.34], [-2.33, 1.43, 23.35], [-3.87, 4.74, 23.34], [-4.26, 2.43, 24.54], [-1.99, 3.72, 24.58], [0.44, 7.77, 43.12], [-0.71, 5.71, 41.69], [-1.98, 7.74, 39.73], [0.42, 7.73, 37.71], [-4.29, 3.62, 36.31], [-1.99, 7.72, 34.0], [0.41, 7.72, 32.61], [-0.74, 5.64, 30.58], [-1.99, 7.66, 28.65], [0.41, 7.64, 27.2], [-3.22, 9.82, 43.12], [-4.38, 7.76, 41.69], [-5.64, 9.8, 39.73], [-3.24, 9.78, 37.71], [-7.95, 5.67, 36.31], [-5.65, 9.77, 34.0], [-3.25, 9.77, 32.61], [-4.41, 7.71, 30.57], [-5.7, 9.73, 28.57], [-3.24, 9.7, 27.19], [-3.11, 5.72, 43.12], [-4.27, 3.66, 41.69], [-5.54, 5.69, 39.73], [-3.14, 5.68, 37.71], [-4.39, 7.73, 36.31], [-5.55, 5.67, 34.0], [-3.14, 5.67, 32.61], [-4.31, 3.6, 30.58], [-5.57, 5.64, 28.65], [-3.18, 5.63, 27.21], [-6.88, 11.88, 43.12], [-8.04, 9.81, 41.69], [1.68, 5.69, 39.73], [-6.9, 11.83, 37.71], [-0.63, 1.57, 36.31], [1.67, 5.67, 34.0], [-6.91, 11.82, 32.61], [-8.07, 9.74, 30.58], [1.67, 5.63, 28.69], [-6.97, 11.8, 27.21], [-6.77, 7.77, 43.12], [-7.93, 5.71, 41.69], [-9.2, 7.74, 39.73], [-6.8, 7.73, 37.71], [-8.05, 9.78, 36.31], [-9.21, 7.72, 34.0], [-6.81, 7.72, 32.61], [-7.99, 5.65, 30.55], [-9.25, 7.71, 28.59], [-6.86, 7.66, 27.16], [0.55, 3.67, 43.12], [-0.61, 1.6, 41.69], [-1.87, 3.64, 39.73], [0.52, 3.62, 37.71], [-0.73, 5.67, 36.31], [-1.89, 3.61, 34.0], [0.52, 3.61, 32.61], [-0.64, 1.56, 30.57], [-1.92, 3.59, 28.6], [0.49, 3.64, 27.15]], "relaxed_positions_A": [[-3.33, 9.94, 7.28], [-5.57, 8.53, 7.29], [-1.36, 6.15, 8.64], [-4.45, 9.23, 8.47], [-3.62, 7.61, 8.5], [-5.27, 10.86, 8.5], [-5.56, 8.62, 9.78], [-3.34, 9.85, 9.78], [-2.62, 6.74, 10.98], [-9.73, 5.57, 10.99], [-2.04, 9.23, 12.18], [-3.77, 6.16, 12.25], [-7.85, 4.51, 12.23], [-4.5, 7.8, 12.23], [-9.74, 5.57, 13.49], [-2.61, 6.74, 13.49], [-3.29, 9.82, 14.61], [-5.61, 8.65, 14.61], [-1.36, 6.16, 15.87], [-4.45, 9.24, 15.87], [-3.71, 7.59, 15.87], [-5.18, 10.88, 15.87], [-5.61, 8.65, 17.12], [-3.29, 9.82, 17.12], [-2.61, 6.74, 18.25], [-9.74, 5.57, 18.25], [-2.04, 9.23, 19.52], [-3.76, 6.15, 19.49], [-7.85, 4.51, 19.47], [-4.5, 7.79, 19.51], [-9.73, 5.57, 20.75], [-2.6, 6.73, 20.75], [-3.36, 9.89, 21.82], [-5.59, 8.66, 21.92], [-6.14, 6.21, 23.08], [-4.42, 9.29, 23.16], [-3.61, 7.65, 23.13], [-5.24, 10.91, 23.19], [-5.48, 8.62, 24.42], [-6.67, 3.84, 24.27], [-8.14, 9.94, 7.28], [0.61, 2.37, 7.29], [-6.17, 6.15, 8.64], [-9.26, 9.23, 8.47], [-8.43, 7.61, 8.5], [0.9, 4.7, 8.5], [0.62, 2.46, 9.78], [-8.15, 9.85, 9.78], [-7.43, 6.74, 10.98], [-0.1, 5.57, 10.99], [-6.85, 9.23, 12.18], [-8.58, 6.16, 12.25], [1.78, 4.51, 12.23], [-9.31, 7.8, 12.23], [-0.11, 5.57, 13.49], [-7.42, 6.74, 13.49], [-8.1, 9.82, 14.61], [0.57, 2.49, 14.61], [-6.17, 6.16, 15.87], [1.73, 3.08, 15.87], [-8.52, 7.59, 15.87], [0.99, 4.73, 15.87], [0.57, 2.49, 17.12], [-8.1, 9.82, 17.12], [-7.42, 6.74, 18.25], [-0.11, 5.57, 18.25], [-6.86, 9.24, 19.53], [-8.58, 6.15, 19.49], [1.78, 4.51, 19.5], [-9.31, 7.8, 19.51], [-0.1, 5.56, 20.76], [-7.42, 6.74, 20.75], [-8.17, 9.84, 21.94], [0.6, 2.43, 21.92], [3.43, 6.11, 23.11], [-9.28, 9.19, 23.23], [-8.44, 7.58, 23.19], [0.88, 4.65, 23.25], [0.58, 2.29, 24.4], [-8.17, 9.85, 24.45], [-1.97, 3.78, 7.28], [-4.21, 2.37, 7.29], [-7.53, 12.31, 8.64], [-3.09, 3.07, 8.47], [-2.26, 1.45, 8.5], [-3.91, 4.7, 8.5], [-4.19, 2.46, 9.78], [-1.97, 3.69, 9.78], [2.2, 6.74, 10.98], [-4.92, 5.57, 10.99], [-0.68, 3.08, 12.18], [1.05, 6.16, 12.25], [-3.04, 4.51, 12.23], [0.32, 7.8, 12.23], [-4.93, 5.57, 13.49], [2.2, 6.74, 13.49], [-1.93, 3.67, 14.61], [-4.25, 2.49, 14.61], [0.0, 0.0, 15.87], [-3.09, 3.08, 15.87], [-2.35, 1.43, 15.87], [-3.82, 4.73, 15.87], [-4.25, 2.49, 17.12], [-1.93, 3.67, 17.12], [2.2, 6.74, 18.25], [-4.93, 5.57, 18.25], [-0.68, 3.07, 19.54], [1.05, 6.15, 19.49], [-3.03, 4.51, 19.5], [0.31, 7.79, 19.51], [-4.91, 5.57, 20.75], [2.2, 6.73, 20.76], [-1.96, 3.67, 21.94], [-4.21, 2.48, 21.92], [-1.37, 6.15, 23.11], [-3.1, 3.08, 23.23], [-2.32, 1.43, 23.23], [-3.88, 4.73, 23.2], [-4.27, 2.42, 24.41], [-1.97, 3.73, 24.45], [0.45, 7.77, 43.17], [-0.71, 5.71, 41.74], [-1.98, 7.74, 39.78], [0.42, 7.73, 37.76], [-4.28, 3.62, 36.36], [-1.99, 7.72, 34.05], [0.42, 7.72, 32.66], [-0.74, 5.63, 30.66], [-1.99, 7.66, 28.68], [0.41, 7.62, 27.25], [-3.21, 9.82, 43.17], [-4.37, 7.76, 41.74], [-5.64, 9.79, 39.78], [-3.24, 9.78, 37.76], [-7.95, 5.67, 36.36], [-5.65, 9.77, 34.05], [-3.25, 9.77, 32.66], [-4.41, 7.71, 30.66], [-5.71, 9.72, 28.61], [-3.25, 9.7, 27.26], [-3.11, 5.72, 43.17], [-4.27, 3.65, 41.74], [-5.53, 5.69, 39.78], [-3.13, 5.67, 37.76], [-4.39, 7.73, 36.36], [-5.54, 5.66, 34.05], [-3.14, 5.66, 32.66], [-4.3, 3.59, 30.66], [-5.56, 5.63, 28.68], [-3.18, 5.64, 27.24], [-6.88, 11.87, 43.17], [-8.03, 9.81, 41.74], [1.69, 5.69, 39.78], [-6.9, 11.83, 37.76], [-0.62, 1.57, 36.36], [1.67, 5.66, 34.05], [-6.91, 11.82, 32.66], [-8.07, 9.74, 30.67], [1.68, 5.62, 28.72], [-6.96, 11.79, 27.24], [-6.77, 7.77, 43.17], [-7.93, 5.71, 41.74], [-9.19, 7.74, 39.78], [-6.8, 7.73, 37.76], [-8.05, 9.78, 36.36], [-9.21, 7.72, 34.05], [-6.8, 7.72, 32.66], [-7.97, 5.64, 30.63], [-9.25, 7.69, 28.63], [-6.86, 7.63, 27.21], [0.55, 3.67, 43.17], [-0.61, 1.6, 41.74], [-1.87, 3.64, 39.78], [0.53, 3.62, 37.76], [-0.73, 5.67, 36.36], [-1.88, 3.61, 34.05], [0.52, 3.61, 32.66], [-0.64, 1.56, 30.66], [-1.93, 3.58, 28.62], [0.49, 3.62, 27.22]], "largest_force_eV_per_A": 0.035}, "notes_on_the_results": {"warnings": ["SrSn₂As₂ has few states at its Fermi level, which its faces, strain or doping can therefore move, and it's calculated without spin–orbit coupling. On this k-mesh its slab shows a gap of 0.35 eV, within which that level is unsure, and the standard errors allow half of it."]}, "run_times": ["structure search with the learned potential PET-MAD and D3 (180 atoms): 464 s on 16 vCPUs (Intel Xeon).", "r²SCAN+rVV10 potentials and edges of a bulk crystal in our DFT code (8 atoms): 5 s on 16 vCPUs (AMD EPYC).", "HSE06 band edges of a bulk crystal in our DFT code (8 atoms): 10 s on 16 vCPUs (Intel Xeon).", "r²SCAN+rVV10 relaxation of a slab in our DFT code, 3 runs (60 to 180 atoms): 63 to 689 s each on 16 vCPUs (AMD EPYC).", "r²SCAN+rVV10 single point of a slab in our DFT code (180 atoms): 898 s on 60 vCPUs (Intel Xeon).", "r²SCAN+rVV10 single point of a slab in our DFT code, 2 runs (60 to 120 atoms): 144 to 336 s each on 16 vCPUs (AMD EPYC)."]}